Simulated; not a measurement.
{"material": "P2₁/m HfS₃(001) on Fm-3m PbTe(100)", "family": "junctions of semiconductors and insulators", "design": {"substrate": "PbTe", "film": "HfS3", "fit": 1}, "method": "One abrupt interface between two stoichiometric slabs in vacuum, at 0 K, with the film strained to the substrate. Indices are on the axes of each space group's standard setting. Each crystal was relaxed beforehand in r²SCAN+rVV10 in VASP. The learned potential PET-MAD ranked its faces and endings, and with D3 chose the arrangement, and but for magnetic metals and some other magnets set the film's thinning and inner displacements and each slab's far face, which DFT holds as they are. r²SCAN+rVV10 in our DFT code (PAW, 480 eV, dipole correction) relaxed up to 6 Å on each side of the interface, and the same atoms of each slab alone, for up to three pairs of endings. The values are those of the pair with the highest work of separation less the cost of its two cuts, which is the potential's less what the bare slabs gain in DFT. Band edges are those of the unstrained bulk crystals in HSE06, plus any spin–orbit shift, lined up by the atoms' potentials in each slab's middle, and followed to the interface along any field there. The spin–orbit shifts of PbTe are HSE06's own, on that build. They're how far the whole zone's edges move, against the mean potential, when the coupling is turned on. The spin–orbit shifts of HfS₃ are from r²SCAN in VASP. For HfS₃, VASP's first run ended with a residual of over 0.02 in its density, so the shifts are a second's, which left the kinetic energy's density unmixed.", "check_against_measurements": {"summary": "The valence offsets were compared with published measurements on 103 pairs, whatever face was measured, and the conduction offsets on 40, many of them derived from measured gaps. They were 0.91 and 0.93 eV off (root mean square). Half of the valence offsets were within 0.38 eV, but 19 missed by over 1 eV, and the worst by 3.9 eV. Sorted afterwards, those with a face that is said to be made neutral by a partly filled plane, or with a warning of a field, did no better than predicting no change, and those with a gap of over 6 eV were about 1.2 eV off. The work and the dipole are unchecked. About a fifth of the library was added after this comparison: most of its magnets, ordered alloys and semimetals, every crystal of over 24 atoms, and those with Pr, Nd or a noble gas.", "properties": {"valence offset": {"bar": "missed, with a mean error in a change of 0.92 eV, against a bar of 0.35 and 1.76 for predicting no change", "least_change_taken_as_resolved": "0.95 eV"}, "conduction offset": {"bar": "missed, with a mean error in a change of 0.70 eV, against a bar of 0.35 and 1.42 for predicting no change", "least_change_taken_as_resolved": "0.95 eV"}}}, "known_limit": "Our DFT code often warns that a k-mesh, which is shifted off Γ, lacks the crystal's symmetry. For 107 bulk crystals with that warning, the HSE06 gaps were within 0.1 eV of VASP's. Its effect on the slabs is untested.", "warnings": ["Nothing tests how far the two crystals would react in time, or whether this interface could be grown. Other faces, endings or oxygen contents can give very different values."], "caution": "Some of these results are doubtful; see the notes after them.", "substrate": {"formula": "PbTe", "space_group": "Fm-3m", "lattice_lengths_A": [6.508, 6.508, 6.508], "face": "(100)", "cells_in_the_ending": 1, "outer_planes_before_relaxing": "PbTe, PbTe at 3.3 Å", "on_the_relaxed_bare_face": "each element's outermost atom lies at a depth of 0.0 Å for Te and 0.2 Å for Pb", "hse06_gap_eV": 0.2, "r2scan_rvv10_gap_without_spin_orbit_coupling_eV": 1.03, "spin_orbit_coupling_included": true, "bare_ionisation_energy_eV": 4.71, "bare_electron_affinity_eV": 4.51}, "film": {"formula": "HfS3", "space_group": "P2_1/m", "lattice_lengths_A": [5.096, 3.591, 8.996], "face": "(001)", "cells_in_the_ending": 1, "outer_planes_before_relaxing": "S₂, Hf at 1.6 Å, S at 2.5 Å", "on_the_relaxed_bare_face": "each element's outermost atom lies at a depth of 0.0 Å for S and 1.6 Å for Hf", "note": "The lattice lengths are the unstrained crystal's, and the bare levels the strained film's.", "hse06_gap_eV": 1.93, "r2scan_rvv10_gap_without_spin_orbit_coupling_eV": 1.41, "spin_orbit_coupling_included": true, "bare_ionisation_energy_eV": 6.41, "bare_electron_affinity_eV": 4.48}, "fit": "6 cells of HfS₃(001) on 5 of PbTe(100), with [010] along [01-3], in 105.9 Å² and 214 atoms; the film is strained by +1.0% and −4.5% in the plane and +1.8% along its normal", "values": {"valence_offset_eV": -1.69, "conduction_offset_eV": 0.04, "work_of_separation_J_per_m2": 0.33, "shortest_distance_across_A": 3.49, "interface_dipole_eV": 0.01, "alignment": "between types I and II, as the two conduction edges are nearly level"}, "standard_errors": {"valence_offset_eV": 0.2, "conduction_offset_eV": 0.2, "interface_dipole_eV": 0.2}, "definitions": {"valence_offset_eV": "The film's valence edge less the substrate's.", "conduction_offset_eV": "The film's conduction edge less the substrate's.", "work_of_separation_J_per_m2": "The energy to part the interface into two relaxed slabs, with the film still strained.", "shortest_distance_across_A": "The shortest distance between an atom of the substrate and one of the film.", "interface_dipole_eV": "How far joining raises the film's levels against the substrate's, from where a common vacuum level puts them.", "standard_errors": "Rough allowances for tied endings, a field in a slab, charge in r²SCAN's bands or a semimetal's gap on the k-mesh. They aren't statistical, and leave out the method's own error."}, "search": ["the learned potential PET-MAD, with D3's dispersion, relaxed 32 placings, and has a work of separation of 0.39 J/m² for this one", "PbTe ends, before relaxing and in one cell of its face, in PbTe, PbTe at 3.3 Å", "HfS₃ ends, before relaxing and in one cell of its face, in S₂, Hf at 1.6 Å, S at 2.5 Å"], "other_endings": [], "bonding": "shortest distance across 3.49 Å (S–Pb, the film's atom first); contacts within 1.17 times their covalent radii and 0.7 Å of both atoms' shortest: none", "structure": {"cell_A": [[4.602, 9.203, 0.0], [-9.203, 4.602, 0.0], [0.0, 0.0, 60.48]], "symbols": "Pb Te Pb Te Pb Te Pb Te Pb Te Pb Te Pb Te Pb Te Pb Te Pb Te Pb Te Pb Te Pb Te Pb Te Pb Te Pb Te Pb Te Pb Te Pb Te Pb Te Pb Te Pb Te Pb Te Pb Te Pb Te Pb Te Pb Te Pb Te Pb Te Pb Te Pb Te Pb Te Pb Te Pb Te Pb Te S S Hf S S Hf S S S S Hf S S Hf S S S S Hf S S Hf S S S S Hf S S Hf S S S S Hf S S Hf S S S S Hf S S Hf S S S S Hf S S Hf S S S S Hf S S Hf S S S S Hf S S Hf S S S S Hf S S Hf S S S S Hf S S Hf S S S S Hf S S Hf S S S S Hf S S Hf S S S S Hf S S Hf S S S S Hf S S Hf S S S S Hf S S Hf S S S S Hf S S Hf S S S S Hf S S Hf S S", "substrate_atoms": 70, "positions_from_the_learned_potential_A": [[-4.61, 4.61, 6.9], [-2.31, 6.9, 6.75], [-2.3, 6.9, 9.88], [-4.6, 4.6, 9.98], [-4.6, 4.6, 13.27], [-2.3, 6.9, 13.27], [-2.3, 6.9, 16.52], [-4.6, 4.6, 16.52], [-4.6, 4.6, 19.78], [-2.3, 6.9, 19.78], [-2.31, 6.89, 23.18], [-4.63, 4.59, 23.12], [-4.59, 4.59, 26.26], [-2.32, 6.9, 26.25], [-4.61, 9.21, 6.9], [-2.31, 11.51, 6.75], [-2.3, 11.5, 9.88], [-4.6, 9.2, 9.98], [-4.6, 9.2, 13.27], [-2.3, 11.5, 13.27], [-2.3, 11.5, 16.52], [-4.6, 9.2, 16.52], [-4.6, 9.2, 19.78], [-2.3, 11.5, 19.78], [-2.32, 11.48, 23.16], [-4.63, 9.18, 23.1], [-4.6, 9.2, 26.24], [-2.33, 11.47, 26.21], [-0.01, 0.01, 6.9], [-6.91, 6.9, 6.75], [-6.9, 6.9, 9.88], [-4.6, 13.8, 9.98], [0.0, 0.0, 13.27], [-6.9, 6.9, 13.27], [-6.9, 6.9, 16.52], [0.0, 0.0, 16.52], [0.0, 0.0, 19.78], [-6.9, 6.9, 19.78], [-6.93, 6.88, 23.16], [4.58, 9.18, 23.11], [-4.59, 13.78, 26.27], [-6.94, 6.89, 26.21], [-0.01, 4.61, 6.9], [2.3, 6.9, 6.75], [2.3, 6.9, 9.88], [-0.0, 4.6, 9.98], [0.0, 4.6, 13.27], [2.3, 6.9, 13.27], [2.3, 6.9, 16.52], [0.0, 4.6, 16.52], [0.0, 4.6, 19.78], [2.3, 6.9, 19.78], [2.29, 6.89, 23.16], [-0.02, 4.59, 23.08], [0.0, 4.55, 26.25], [2.29, 6.88, 26.2], [-0.01, 9.21, 6.9], [-2.31, 2.3, 6.75], [-2.3, 2.3, 9.88], [-0.0, 9.2, 9.98], [0.0, 9.2, 13.27], [-2.3, 2.3, 13.27], [-2.3, 2.3, 16.52], [0.0, 9.2, 16.52], [0.0, 9.2, 19.78], [-2.3, 2.3, 19.78], [-2.31, 2.3, 23.15], [-0.02, 9.19, 23.11], [-0.0, 9.16, 26.26], [-2.32, 2.31, 26.19], [-2.39, 3.25, 53.72], [-5.13, 4.61, 53.73], [-6.82, 3.54, 52.12], [-4.52, 2.39, 51.25], [-6.05, 5.08, 50.24], [-3.75, 3.93, 49.37], [-5.45, 2.87, 47.77], [-3.6, 1.92, 47.76], [-5.91, 5.03, 44.66], [-4.06, 4.07, 44.66], [-5.75, 3.01, 43.06], [-3.45, 1.86, 42.18], [-4.99, 4.55, 41.16], [-2.69, 3.39, 40.29], [-4.39, 2.33, 38.7], [-7.13, 3.69, 38.68], [-4.85, 4.49, 35.58], [-3.0, 3.54, 35.58], [-4.69, 2.48, 33.98], [-6.99, 3.63, 33.11], [-3.92, 4.01, 32.09], [-6.22, 5.18, 31.25], [-3.32, 1.79, 29.65], [-6.04, 3.18, 29.64], [-6.99, 5.55, 53.72], [-0.53, 2.31, 53.73], [-2.22, 1.24, 52.12], [-9.12, 4.69, 51.25], [-1.45, 2.77, 50.24], [-8.35, 6.23, 49.37], [-0.85, 0.57, 47.77], [-8.2, 4.22, 47.76], [-1.31, 2.73, 44.66], [0.54, 1.77, 44.66], [-1.15, 0.71, 43.06], [-8.05, 4.16, 42.18], [-0.38, 2.25, 41.16], [-7.29, 5.69, 40.29], [-8.99, 4.64, 38.7], [-2.53, 1.39, 38.68], [-0.25, 2.19, 35.58], [-7.6, 5.84, 35.58], [-0.09, 0.18, 33.98], [-2.38, 1.33, 33.11], [0.68, 1.71, 32.09], [-1.62, 2.85, 31.23], [-7.9, 4.12, 29.6], [-1.47, 0.84, 29.62], [0.68, 9.39, 53.72], [-2.06, 10.75, 53.73], [-3.75, 9.68, 52.12], [-1.45, 8.53, 51.25], [-2.98, 11.21, 50.24], [-0.69, 10.06, 49.37], [-2.38, 9.0, 47.77], [-0.53, 8.06, 47.76], [-2.85, 11.16, 44.66], [-0.99, 10.21, 44.66], [-2.68, 9.15, 43.06], [-0.38, 7.99, 42.18], [-1.92, 10.68, 41.16], [0.38, 9.53, 40.29], [-1.32, 8.47, 38.7], [-4.07, 9.82, 38.68], [-1.78, 10.63, 35.58], [0.07, 9.68, 35.58], [-1.62, 8.62, 33.98], [-3.92, 9.78, 33.1], [-0.85, 10.15, 32.09], [-3.15, 11.31, 31.23], [-0.18, 7.91, 29.55], [-2.94, 9.29, 29.66], [-3.92, 11.69, 53.72], [2.54, 8.45, 53.73], [0.85, 7.38, 52.12], [-6.05, 10.83, 51.25], [1.62, 8.91, 50.24], [-5.29, 12.36, 49.37], [2.22, 6.7, 47.77], [-5.13, 10.36, 47.76], [1.76, 8.86, 44.66], [3.61, 7.91, 44.66], [1.92, 6.85, 43.06], [-4.99, 10.3, 42.18], [2.68, 8.38, 41.16], [-4.22, 11.83, 40.29], [-5.92, 10.77, 38.7], [0.53, 7.52, 38.68], [2.82, 8.33, 35.58], [-4.53, 11.98, 35.58], [2.98, 6.31, 33.98], [0.67, 7.46, 33.11], [3.76, 7.85, 32.09], [1.45, 8.99, 31.25], [-4.81, 10.21, 29.55], [1.67, 6.97, 29.73], [-0.85, 6.32, 53.72], [-3.6, 7.68, 53.73], [-5.29, 6.61, 52.12], [-2.98, 5.46, 51.25], [-4.52, 8.14, 50.24], [-2.22, 6.99, 49.37], [-3.92, 5.93, 47.77], [-2.06, 4.99, 47.76], [-4.38, 8.09, 44.66], [-2.53, 7.14, 44.66], [-4.22, 6.08, 43.06], [-1.92, 4.93, 42.18], [-3.45, 7.61, 41.16], [-1.15, 6.46, 40.29], [-2.85, 5.4, 38.7], [-5.6, 6.76, 38.68], [-3.31, 7.56, 35.58], [-1.46, 6.61, 35.58], [-3.15, 5.55, 33.98], [-5.44, 6.7, 33.11], [-2.38, 7.08, 32.08], [-4.68, 8.24, 31.24], [-1.84, 4.87, 29.68], [-4.59, 6.27, 29.55], [-5.45, 8.62, 53.72], [1.01, 5.38, 53.73], [-0.68, 4.31, 52.12], [-7.59, 7.76, 51.25], [0.09, 5.84, 50.24], [-6.82, 9.29, 49.37], [0.69, 3.63, 47.77], [-6.66, 7.29, 47.76], [0.22, 5.79, 44.66], [2.07, 4.84, 44.66], [0.38, 3.78, 43.06], [-6.52, 7.23, 42.18], [1.15, 5.31, 41.16], [-5.76, 8.76, 40.29], [-7.45, 7.7, 38.7], [-1.0, 4.46, 38.68], [1.29, 5.26, 35.58], [-6.06, 8.91, 35.58], [1.45, 3.25, 33.98], [-0.85, 4.39, 33.1], [2.22, 4.78, 32.09], [-0.09, 5.93, 31.23], [-6.44, 7.21, 29.73], [0.03, 3.97, 29.53]], "relaxed_positions_A": [[-4.61, 4.61, 6.9], [-2.31, 6.9, 6.75], [-2.3, 6.9, 9.88], [-4.6, 4.6, 9.98], [-4.6, 4.6, 13.27], [-2.3, 6.9, 13.27], [-2.3, 6.9, 16.52], [-4.6, 4.6, 16.52], [-4.6, 4.6, 19.78], [-2.3, 6.9, 19.78], [-2.31, 6.9, 23.14], [-4.61, 4.6, 23.09], [-4.6, 4.59, 26.18], [-2.31, 6.9, 26.27], [-4.61, 9.21, 6.9], [-2.31, 11.51, 6.75], [-2.3, 11.5, 9.88], [-4.6, 9.2, 9.98], [-4.6, 9.2, 13.27], [-2.3, 11.5, 13.27], [-2.3, 11.5, 16.52], [-4.6, 9.2, 16.52], [-4.6, 9.2, 19.78], [-2.3, 11.5, 19.78], [-2.32, 11.5, 23.12], [-4.62, 9.2, 23.06], [-4.61, 9.19, 26.15], [-2.33, 11.48, 26.24], [-0.01, 0.01, 6.9], [-6.91, 6.9, 6.75], [-6.9, 6.9, 9.88], [-4.6, 13.8, 9.98], [0.0, 0.0, 13.27], [-6.9, 6.9, 13.27], [-6.9, 6.9, 16.52], [0.0, 0.0, 16.52], [0.0, 0.0, 19.78], [-6.9, 6.9, 19.78], [-6.92, 6.89, 23.12], [4.59, 9.2, 23.07], [-4.61, 13.79, 26.18], [-6.92, 6.88, 26.24], [-0.01, 4.61, 6.9], [2.3, 6.9, 6.75], [2.3, 6.9, 9.88], [-0.0, 4.6, 9.98], [0.0, 4.6, 13.27], [2.3, 6.9, 13.27], [2.3, 6.9, 16.52], [0.0, 4.6, 16.52], [0.0, 4.6, 19.78], [2.3, 6.9, 19.78], [2.29, 6.9, 23.12], [-0.01, 4.6, 23.05], [-0.0, 4.58, 26.15], [2.29, 6.9, 26.23], [-0.01, 9.21, 6.9], [-2.31, 2.3, 6.75], [-2.3, 2.3, 9.88], [-0.0, 9.2, 9.98], [0.0, 9.2, 13.27], [-2.3, 2.3, 13.27], [-2.3, 2.3, 16.52], [0.0, 9.2, 16.52], [0.0, 9.2, 19.78], [-2.3, 2.3, 19.78], [-2.31, 2.3, 23.11], [-0.02, 9.2, 23.08], [-0.01, 9.19, 26.17], [-2.3, 2.32, 26.23], [-2.38, 3.25, 53.76], [-5.12, 4.61, 53.77], [-6.81, 3.54, 52.16], [-4.51, 2.39, 51.3], [-6.05, 5.07, 50.28], [-3.75, 3.92, 49.41], [-5.45, 2.86, 47.82], [-3.59, 1.92, 47.8], [-5.91, 5.02, 44.7], [-4.06, 4.07, 44.7], [-5.75, 3.01, 43.1], [-3.45, 1.86, 42.22], [-4.98, 4.54, 41.21], [-2.68, 3.39, 40.33], [-4.38, 2.33, 38.74], [-7.13, 3.69, 38.73], [-4.84, 4.49, 35.62], [-2.99, 3.54, 35.62], [-4.68, 2.48, 34.02], [-6.99, 3.63, 33.15], [-3.92, 4.02, 32.13], [-6.22, 5.18, 31.26], [-3.32, 1.78, 29.67], [-6.03, 3.17, 29.68], [-6.98, 5.55, 53.76], [-0.52, 2.31, 53.77], [-2.21, 1.24, 52.16], [-9.12, 4.69, 51.3], [-1.44, 2.77, 50.28], [-8.35, 6.22, 49.41], [-0.84, 0.56, 47.82], [-8.19, 4.22, 47.8], [-1.31, 2.72, 44.7], [0.55, 1.77, 44.7], [-1.15, 0.71, 43.1], [-8.05, 4.16, 42.22], [-0.38, 2.24, 41.21], [-7.29, 5.69, 40.33], [-8.98, 4.63, 38.74], [-2.53, 1.39, 38.73], [-0.24, 2.19, 35.62], [-7.59, 5.84, 35.62], [-0.08, 0.18, 34.02], [-2.38, 1.33, 33.15], [0.68, 1.71, 32.13], [-1.62, 2.85, 31.25], [-7.9, 4.1, 29.63], [-1.46, 0.85, 29.65], [0.69, 9.38, 53.76], [-2.06, 10.74, 53.77], [-3.75, 9.68, 52.16], [-1.45, 8.52, 51.3], [-2.98, 11.21, 50.28], [-0.68, 10.06, 49.41], [-2.38, 9.0, 47.82], [-0.52, 8.05, 47.8], [-2.84, 11.16, 44.7], [-0.99, 10.21, 44.7], [-2.68, 9.15, 43.1], [-0.38, 7.99, 42.22], [-1.91, 10.68, 41.21], [0.38, 9.53, 40.33], [-1.31, 8.47, 38.74], [-4.06, 9.82, 38.73], [-1.78, 10.63, 35.62], [0.08, 9.68, 35.62], [-1.62, 8.61, 34.02], [-3.92, 9.77, 33.14], [-0.85, 10.15, 32.13], [-3.14, 11.31, 31.25], [-0.18, 7.9, 29.58], [-2.93, 9.29, 29.69], [-3.91, 11.68, 53.76], [2.54, 8.44, 53.77], [0.85, 7.38, 52.16], [-6.05, 10.83, 51.3], [1.62, 8.91, 50.28], [-5.28, 12.36, 49.41], [2.22, 6.7, 47.82], [-5.13, 10.35, 47.8], [1.76, 8.86, 44.7], [3.61, 7.91, 44.7], [1.92, 6.84, 43.1], [-4.98, 10.29, 42.22], [2.69, 8.38, 41.21], [-4.22, 11.83, 40.33], [-5.91, 10.77, 38.74], [0.54, 7.52, 38.73], [2.83, 8.33, 35.62], [-4.53, 11.98, 35.62], [2.99, 6.31, 34.02], [0.68, 7.46, 33.15], [3.76, 7.85, 32.13], [1.45, 8.99, 31.27], [-4.8, 10.21, 29.59], [1.67, 6.96, 29.75], [-0.85, 6.32, 53.76], [-3.59, 7.68, 53.77], [-5.28, 6.61, 52.16], [-2.98, 5.46, 51.3], [-4.51, 8.14, 50.28], [-2.21, 6.99, 49.41], [-3.91, 5.93, 47.82], [-2.06, 4.99, 47.8], [-4.37, 8.09, 44.7], [-2.52, 7.14, 44.7], [-4.21, 6.08, 43.1], [-1.91, 4.92, 42.22], [-3.45, 7.61, 41.21], [-1.15, 6.46, 40.33], [-2.85, 5.4, 38.74], [-5.6, 6.75, 38.73], [-3.31, 7.56, 35.62], [-1.46, 6.61, 35.62], [-3.15, 5.55, 34.02], [-5.44, 6.7, 33.15], [-2.38, 7.08, 32.12], [-4.67, 8.23, 31.25], [-1.84, 4.87, 29.7], [-4.59, 6.27, 29.58], [-5.45, 8.62, 53.76], [1.01, 5.38, 53.77], [-0.68, 4.31, 52.16], [-7.58, 7.76, 51.3], [0.09, 5.84, 50.28], [-6.82, 9.29, 49.41], [0.69, 3.63, 47.82], [-6.66, 7.29, 47.8], [0.23, 5.79, 44.7], [2.08, 4.84, 44.7], [0.39, 3.78, 43.1], [-6.52, 7.23, 42.22], [1.15, 5.31, 41.21], [-5.75, 8.76, 40.33], [-7.45, 7.7, 38.74], [-0.99, 4.45, 38.73], [1.29, 5.26, 35.62], [-6.06, 8.91, 35.62], [1.45, 3.24, 34.02], [-0.85, 4.39, 33.14], [2.22, 4.78, 32.13], [-0.09, 5.93, 31.25], [-6.44, 7.2, 29.75], [0.03, 3.95, 29.58]], "largest_force_eV_per_A": 0.022}, "notes_on_the_results": {"warnings": ["Spin–orbit coupling may close or invert PbTe's gap, so its edges may be out by a few tenths of an eV.", "In r²SCAN's narrower gaps the two crystals' bands overlap, so charge that passes between them may make the offsets too small.", "The comparison with measurements had no search of the whole zone, and took every spin–orbit shift from r²SCAN, so it doesn't test how the edges of PbTe are found here."]}, "run_times": ["structure search with the learned potential PET-MAD and D3 (214 atoms): 236 s on 16 vCPUs (Intel Xeon).", "r²SCAN+rVV10 potentials and edges of a bulk crystal in our DFT code, 2 runs (2 to 8 atoms): 7 to 8 s each on 16 vCPUs (Intel Xeon).", "HSE06 band edges of a bulk crystal in our DFT code, 2 runs (2 to 8 atoms): 7 to 13 s each on 16 vCPUs (AMD EPYC, Intel Xeon).", "r²SCAN+rVV10 relaxation of a slab in our DFT code, 3 runs (70 to 214 atoms): 26 to 651 s each on 16 vCPUs (AMD EPYC).", "r²SCAN+rVV10 single point of a slab in our DFT code, 3 runs (70 to 214 atoms): 19 to 288 s each on 16 vCPUs (AMD EPYC).", "HSE06 band edges of PbTe, at listed points and over the zone, in our DFT code (2 atoms): 8 s on 16 vCPUs (AMD EPYC).", "HSE06 band edges of PbTe over the zone, without and with spin–orbit coupling, each started from r²SCAN, in our DFT code (2 atoms): 23 s on 16 vCPUs (Intel Xeon).", "HSE06 band edges of HfS₃, at listed points and over the zone, in our DFT code (8 atoms): 8 s on 16 vCPUs (AMD EPYC)."]}